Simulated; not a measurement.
{"formula": "GdRuO3", "space_group": "Pnma", "property": "magnetic ground state among collinear orders", "method": {"name": "r²SCAN", "program": "dft", "known_error": "On compounds whose moments are Gd's in our tests, it told rightly whether a magnet has a net moment or is an antiferromagnet in 74 of 88, and gave a net moment to 14 of the 68 antiferromagnets. Its competing phases and elements may have used one too. Put on one zero, their energies agreed within 0.13 meV per atom in nine of ten, but about one magnetic run in fifty ended in another state."}, "notes": ["The moments are spins alone, and a site's is that within a sphere whose radius is about 0.4 of its atom's shortest bond. That holds only a third to three quarters of a 4d or 5d ion's spin.", "A label such as O2 counts that element's sites, in the structure's order."], "caution": "Some of these results are doubtful; see the notes after them.", "structure": {"cell": {"a": 5.944, "b": 7.57, "c": 5.205}, "sites": [["Gd", "4c", 0.0794, 0.25, 0.4679], ["Ru", "4a", 0, 0, 0], ["O", "4c", 0.4464, 0.25, 0.6222], ["O", "8d", 0.1898, 0.555, 0.6795]], "relaxed_in": "r²SCAN", "starting_structure": "a guess, made by putting other elements into another crystal's structure, and relaxing or resizing it with learned potentials"}, "values": {"magnetic_order": "antiferromagnetic", "kind_of_order_is_decided_in_this_method": false, "net_moment_μB_per_formula_unit": 0.0, "site_moments_μB": {"Gd": [6.84, -6.84], "Ru": [0.58, -0.58], "O2": [0.05, -0.05]}, "list_of_orders": [{"order": "Gd opposed to Ru (spins opposed in none of the Ru–Ru pairs at 3.81 Å, none at 3.93 Å, none of the Gd–Gd pairs at 3.73 Å, none at 3.94 Å and all of the Gd–Ru pairs at 3.13 Å)", "energy_meV_per_magnetic_atom": -8.7}, {"order": "spins opposed in none of the Ru–Ru pairs at 3.81 Å, none at 3.93 Å, half of the Gd–Gd pairs at 3.73 Å, half at 3.94 Å and 3/4 of the Gd–Ru pairs at 3.13 Å", "energy_meV_per_magnetic_atom": -6.7}, {"order": "the ground state's order (spins opposed in all of the Ru–Ru pairs at 3.81 Å, none at 3.93 Å, all of the Gd–Gd pairs at 3.73 Å, all at 3.94 Å and half of the Gd–Ru pairs at 3.13 Å)", "energy_meV_per_magnetic_atom": -4.8}, {"order": "parallel spins", "energy_meV_per_magnetic_atom": 0}, {"order": "spins opposed in all of the Ru–Ru pairs at 3.81 Å, all at 3.93 Å, all of the Gd–Gd pairs at 3.73 Å, all at 3.94 Å and half of the Gd–Ru pairs at 3.13 Å", "energy_meV_per_magnetic_atom": 2.9}]}, "ground_state": {"method": "r²SCAN", "program": "dft", "energy_above_hull_meV_per_atom": 65}, "notes_on_the_results": {"notes": ["By their coarse meshes of k-points, the list's energies can be several meV off.", "The magnetic order is undecided, since the lowest states are too close to rank with confidence. One of them has a net moment of 2.5 μB per formula unit, and the values are for another. Ru spins are opposed in all of the Ru–Ru pairs at 3.78 Å and in none at 3.95 Å. Gd spins are opposed in all of the Gd–Gd pairs at 3.74 Å and in all at 3.92 Å. The pairs of Ru spins that O bridges at over 140° are Ru–O–Ru at 3.95 Å (143°), all parallel.", "This is the lowest state found from 37 collinear starts. The list's distances and energies, per Gd or Ru atom, are from rougher runs with fewer k-points, on the structure relaxed from parallel spins. With the two compared states relaxed and with the full k-points, this state lies 9.4 meV per Gd or Ru atom below parallel spins. The order that is lowest in the list ends 1.0 meV per Gd or Ru atom above this one. The list leaves out further states, from −4.8 up.", "In its magnetic order, a distortion shifts atoms by up to 0.01 Å, which is averaged out in the structure that is given.", "Without a U, the gap in r²SCAN of a compound with moments on an open d shell can be several times too narrow.", "The ground state leaves out spin–orbit coupling, which is strong on Ru, and can change or remove the moments, and with them the order and any gap."]}}